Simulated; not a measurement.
{"formula": "Cs2PdH4F10", "space_group": "P2_1/c", "property": "Bader charges", "method": {"name": "r²SCAN, with Bader's analysis of the density", "program": "our DFT code", "known_error": "In our tests on over 100 crystals, our DFT code's and VASP's mean charges of an element differed by 0.01 e in the median, and by about 0.3 e at most, in perchlorates, where our DFT code's match a calculation with all the electrons."}, "notes": ["Sites are numbered by element in the order of the structure's list, and are given only where an element's atoms differ by 0.05 e or more.", "A Bader charge is not an oxidation state: in a salt it's usually smaller, and in an alloy it also counts how the atoms share the space.", "Our own script averages the atoms' charges, and gives any maximum of the density on a bond between two like atoms of a non-metal or metalloid to those atoms.", "The remaining notes are on the crystal's structure and ground state.", "In our tests on compounds of Rh, Ir, Pd, Pt or Au with oxygen or a halogen, the gap in r²SCAN was typically 30 to 50% narrower than HSE06's, which may itself be too wide."], "values": {"mean_charges_e": {"Cs": 0.96, "Pd": 1.9, "H": 0.75, "F": -0.68}, "charges_of_unlike_sites_e": {"F1": -0.61, "F2": -0.61, "F3": -0.61, "F4": -0.78, "F5": -0.78}, "mean_basin_volumes_Å3": {"Cs": 34.6, "Pd": 10.4, "H": 1.0, "F": 16.5}}, "structure": {"cell": {"a": 7.813, "b": 6.959, "c": 10.296, "beta": 115.42}, "sites": [["Cs", "4e", 0.3645, 0.2177, 0.834], ["Pd", "2a", 0, 0, 0], ["H", "4e", 0.1822, 0.6036, 0.0046], ["H", "4e", 0.2254, 0.6996, 0.7686], ["F", "4e", 0.0131, 0.7379, 0.9468], ["F", "4e", 0.0455, 0.5809, 0.6907], ["F", "4e", 0.2679, 0.0239, 0.0642], ["F", "4e", 0.2866, 0.5155, 0.037], ["F", "4e", 0.3428, 0.7327, 0.3172]], "relaxed_in": "r²SCAN", "starting_structure": "a guess, made by putting other elements into another crystal's structure, and relaxing or resizing it with learned potentials"}, "ground_state": {"method": "r²SCAN", "program": "our DFT code", "energy_above_hull_meV_per_atom": 0, "magnetic_order": "none"}, "run_times": {"this_property": ["Our DFT code, r²SCAN single point with Bader charges (34 atoms, 72 k-points): 22 s on 16 vCPUs (Intel Xeon)."]}}